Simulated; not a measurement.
{"property": "nucleation of a metal on a surface: a small cluster, flat against heaped", "metal": "Ta", "atoms": 6, "substrate": "bare TiN(111), ending in Ti", "series": ["Ta clusters on bare TiN(111), ending in Ti, by the number of atoms", "Clusters of 6 atoms on bare TiN(111), ending in Ti, by the metal", "Clusters of 6 Ta atoms, by the substrate"], "slab": "The slab was cut from the bulk crystal, with 7 atomic layers, of which 4 are Ti. The lowest 3 are held at the bulk's places. A held layer of O covers its back. Its cell has 96 atoms. This slab's lowest state is magnetic in r²SCAN+rVV10, and more weakly so in RPBE, which wasn't checked against a measurement.", "method": "Plane-wave PAW DFT, with a dipole correction, a 3×3 k-mesh and 0.15 eV of Gaussian smearing, from which the energies are extrapolated to none. PBEsol (cutoff 510 eV) chose the structures. r²SCAN+rVV10 (570 eV) and RPBE (510 eV) relaxed those again wherever they give a value, with no wider search. All are on r²SCAN+rVV10's lattice. In the DFT code each final energy had a search for lower electronic states with collinear spins, which doesn't try every magnetic order. There is no spin–orbit, zero-point or thermal term, and no vibrations were calculated. The free atom is in each method's lowest state, which needn't be the real atom's.", "search": "The learned potentials PET-MAD-S v1.6.0 and PET-OMat-S v1.0.0 (with D3) and a third one relaxed 490 random, grown and altered starts, and any that split or came within 4.3 Å of its periodic image was dropped. PBEsol at 450 eV on a 2×2 k-mesh shifted off Γ began to relax 18 of their low structures, and went on with 7, of which 3 had the full settings. A potential also chose some of the relaxations' steps, but every structure here ends on DFT's own forces (at most 0.06 eV/Å, or 0.08 in the other relaxed methods).", "definitions": "A cluster is heaped if an atom sits on top of others, or stands over 1.2 Å above one and clearly further from the slab, so an upright one counts. Any other is called flat, and can be tilted, puckered or even three-dimensional. Either may be a saddle. One under which a bond of the slab has parted counts apart, as reacted. Reactions, alloying and defects weren't searched for. But for their difference, the energies are of the lower of flat and heaped, and a positive binding is a gain.", "known_errors": "This method missed our own marks against measurements. In r²SCAN+rVV10, dimers' binding on metals had a median error of 47% (0.09 eV; always guessing the measured median gives 34%), too strong in 6 of 14, with the right sign in 10 of 11 changes over 0.1 eV. Lone atoms' binding, nearly all on metals, had a median error of 26% (0.53 eV; always guessing the measured median gives 15%), too strong in 21 of 26, with the right sign in 48 of 62 changes over 0.1 eV. Whether the flat cluster of six is the lower gave the observed wetting in 50 of 59 pairs, and wrongly said 'wets' in 9 and 'does not wet' in 0, while guessing that metals alone are wetted gets 50. No nitride, silica or passivated face was among these. A search of twice the effort from another seed, on 25 random pairs of this sort, ended over 0.1 eV lower for 8 of 129 structures and as much higher for 1 (by at most 1.2 eV, or 11% of that one's binding against free atoms). It found 6 forms that the first hadn't, and missed 3. With a denser mesh (and a metal one layer thicker) or a wider sheet, the binding per atom of 12 clusters of four against free atoms moved by at most 0.09 eV (2%). Heaped less flat moved by at most 0.11 eV (10% of its mean size), but for one case whose new search missed the lowest heap, by 2.0 eV.", "doubts": ["Some of these results are doubtful; see the notes after them."], "energies_eV": {"heaped less flat, for the whole cluster (positive if flat is lower)": {"PBEsol": -0.35, "r²SCAN+rVV10": -0.4, "RPBE": -0.42}, "binding per atom, against lone adatoms": {"PBEsol": 1.35, "r²SCAN+rVV10": 1.07, "RPBE": 1.13}, "binding of the last atom, against a lone adatom": {"PBEsol": 1.88, "r²SCAN+rVV10": 1.74, "RPBE": 1.73}, "energy per atom over the bulk metal": {"PBEsol": 0.96, "r²SCAN+rVV10": 1.02, "RPBE": 0.81}, "binding per atom, against free atoms": {"PBEsol": 7.97, "r²SCAN+rVV10": 7.28, "RPBE": 6.66}, "binding against two clusters, of 4 and 2 atoms": {"PBEsol": 1.61, "r²SCAN+rVV10": 1.79, "RPBE": 1.57}, "binding against two clusters, of 3 and 3 atoms": {"PBEsol": 1.74, "r²SCAN+rVV10": 1.89, "RPBE": 1.63}}, "agreement_on_the_sign": {"heaped less flat, for the whole cluster (positive if flat is lower)": "all 3 methods agree", "binding per atom, against lone adatoms": "all 3 methods agree"}, "structures_in_PBEsol": {"surface_cell_ang": [[10.35, 0.0], [-5.17, 8.96]], "flat": {"shape": "planar", "raised_atoms": 0, "distances_between_neighbours_ang": [2.54, 2.56, 2.56, 2.7, 2.76, 2.78, 2.8, 2.88, 2.9], "each_atom's_nearest_in_the_slab_ang": ["Ti 2.78, Ti 2.81", "Ti 2.62, Ti 2.73, Ti 2.87", "Ti 2.72, Ti 2.73", "Ti 2.63, Ti 2.77", "Ti 2.85, Ti 2.86, Ti 2.88", "Ti 2.54, Ti 2.69"], "heights_over_the_clean_slab's_highest_atom_but_H_ang": [2.34, 2.17, 2.26, 2.22, 2.37, 2.11], "largest_move_of_a_slab_atom_but_H_ang": 0.15, "bader_charge_e": -2.79, "atoms'_Hirshfeld_moments_muB": [0.0, 0.0, 0.0, 0.0, 0.0, 0.0], "moment_of_the_cell_muB": 0.0, "work_function_eV": 3.55, "binding_within_the_cluster_lifted_off_and_frozen_eV": 26.04, "binding_of_that_frozen_cluster_to_the_slab_eV": 21.46, "distance_to_its_periodic_image_ang": 5.1, "atoms_from_its_middle_ang": ["Ta 0.61 0.29 0.09", "Ta 0.39 3.17 -0.07", "Ta -1.75 1.77 0.02", "Ta -1.86 -0.93 -0.02", "Ta 0.10 -2.55 0.12", "Ta 2.52 -1.75 -0.13"], "nearest_slab_atoms_ang": ["Ti 3.57 -2.63 -2.27", "Ti 0.93 1.82 -2.25", "Ti -1.57 0.34 -2.31", "Ti 0.96 -1.16 -2.25", "Ti -1.53 3.31 -2.21", "Ti 0.99 4.76 -2.21", "Ti -1.55 -2.61 -2.21", "Ti 1.03 -4.05 -2.13", "Ti 3.50 0.26 -2.14", "Ti -4.15 -1.15 -2.21", "Ti -4.12 1.84 -2.18"]}, "heaped": {"shape": "three-dimensional", "raised_atoms": 1, "distances_between_neighbours_ang": [2.59, 2.62, 2.62, 2.68, 2.68, 2.71, 2.71, 2.71, 2.71, 3.06], "each_atom's_nearest_in_the_slab_ang": ["Ti 2.57, Ti 2.85, Ti 2.87", "Ti 2.57, Ti 2.85, Ti 2.87", "Ti 2.65, Ti 2.72", "Ti 2.69, Ti 2.69", "Ti 2.65, Ti 2.72", "Ti 3.18"], "heights_over_the_clean_slab's_highest_atom_but_H_ang": [2.22, 2.22, 2.26, 2.21, 2.26, 3.4], "largest_move_of_a_slab_atom_but_H_ang": 0.25, "bader_charge_e": -2.25, "atoms'_Hirshfeld_moments_muB": [0.0, 0.0, 0.0, 0.0, 0.0, 0.0], "moment_of_the_cell_muB": 0.0, "work_function_eV": 3.39, "binding_within_the_cluster_lifted_off_and_frozen_eV": 27.7, "binding_of_that_frozen_cluster_to_the_slab_eV": 20.14, "distance_to_its_periodic_image_ang": 5.8, "atoms_from_its_middle_ang": ["Ta -0.40 -2.36 -0.21", "Ta 2.24 -0.83 -0.21", "Ta 1.59 1.79 -0.17", "Ta -1.12 1.93 -0.22", "Ta -2.35 -0.48 -0.17", "Ta 0.04 -0.06 0.97"], "nearest_slab_atoms_ang": ["Ti 2.81 -1.94 -2.46", "Ti 0.27 -3.40 -2.46", "Ti 2.79 0.96 -2.38", "Ti -2.23 -1.94 -2.38", "Ti 0.28 2.49 -2.45", "Ti -2.30 1.01 -2.45", "Ti 0.23 -0.40 -2.19", "Ti -2.29 3.96 -2.44", "Ti -4.90 -0.50 -2.39", "Ti 2.88 3.99 -2.39"]}}, "lone_adatom": {"binding_against_the_free_atom_eV": {"PBEsol": 6.62, "r²SCAN+rVV10": 6.21, "RPBE": 5.53}, "in_PBEsol": {"each_atom's_nearest_in_the_slab_ang": ["Ti 2.58, Ti 2.60, Ti 2.60"], "heights_over_the_clean_slab's_highest_atom_but_H_ang": [1.97], "largest_move_of_a_slab_atom_but_H_ang": 0.08, "bader_charge_e": -0.6, "atoms'_Hirshfeld_moments_muB": [1.5], "moment_of_the_cell_muB": -2.1, "work_function_eV": 4.1}}, "free_atom's_unpaired_electrons": {"PBEsol": 3.0, "r²SCAN+rVV10": 3.0, "RPBE": 3.0}, "bulk_metal_cohesive_energy_eV": {"PBEsol": 8.93, "r²SCAN+rVV10": 8.3, "RPBE": 7.48}, "clean_slab_in_PBEsol": {"work_function_eV": 4.6}, "other_runs": "Those of the lone adatom, the clean slab and the other references are in this pair's record of two atoms, and each smaller cluster's in its own.", "notes_on_the_results": {"doubts": ["Under the lone adatom, the slab's own moment changed by -4 μB in PBEsol.", "Under the flat cluster of 5, the slab's own moment changed by -7 μB in PBEsol.", "Under the heaped cluster of 5, the slab's own moment changed by -7 μB in PBEsol.", "With 6 Ta a learned potential gave a lower structure that came too near its periodic image, such as an endless chain, so a larger cell may hold a lower and longer shape.", "The program questioned the state or energy of the lone adatom in r²SCAN+rVV10 (unconfirmed_state) and the lone adatom in RPBE (unconfirmed_state).", "The clean slab is magnetic in PBEsol, r²SCAN+rVV10 and RPBE, which may be an artefact, and the energies there include whatever of that magnetism the metal quenches."]}, "run_times": ["relaxations with a learned potential, and not DFT, 5 runs (102 atoms): 1 to 26 s each on one shared H100.", "search for a cluster's structures on the learned potential PET-MAD-S v1.6.0 (102 atoms): 350 s on 8 vCPUs (AMD EPYC).", "search for a cluster's structures on the learned potential PET-OMat-S v1.0.0 (102 atoms): 460 s on 8 vCPUs (Intel Xeon).", "PBEsol points of a first look at a cluster, in the DFT code, 8 runs (102 atoms): 90 to 530 s each on 16 vCPUs (AMD EPYC, Intel Xeon).", "PBEsol points of a first look at a cluster (first steps chosen on PET-MAD-S v1.6.0, corrected to them), in the DFT code, 5 runs (102 atoms): 152 to 1,634 s each on 16 vCPUs (AMD EPYC, Intel Xeon).", "PBEsol points of a first look at a cluster (first steps chosen on PET-OMat-S v1.0.0, corrected to them), in the DFT code, 5 runs (102 atoms): 103 to 689 s each on 16 vCPUs (AMD EPYC, Intel Xeon).", "PBEsol points that relax a cluster (first steps chosen on PET-MAD-S v1.6.0, corrected to them), in the DFT code (102 atoms): 134 s on 16 vCPUs (AMD EPYC).", "PBEsol points that relax a cluster, in the DFT code, 3 runs (102 atoms): 89 to 441 s each on 16 vCPUs (AMD EPYC, Intel Xeon).", "PBEsol points that relax a cluster (first steps chosen on PET-OMat-S v1.0.0, corrected to them), in the DFT code, 2 runs (102 atoms): 317 to 465 s each on 16 vCPUs (AMD EPYC).", "PBEsol points that relax a cluster, with the search for lower states (first steps chosen on PET-MAD-S v1.6.0, corrected to them), in the DFT code (102 atoms): 440 s on 32 vCPUs (Intel Xeon).", "PBEsol points that relax a cluster, with the search for lower states, in the DFT code, 2 runs (102 atoms): 541 to 613 s each on 32 vCPUs (AMD EPYC, Intel Xeon).", "r²SCAN+rVV10 points that relax a cluster, with the search for lower states (first steps chosen on PET-MAD-S v1.6.0, corrected to them), in the DFT code (102 atoms): 1,001 s on 32 vCPUs (AMD EPYC).", "RPBE points that relax a cluster, with the search for lower states (first steps chosen on PET-MAD-S v1.6.0, corrected to them), in the DFT code (102 atoms): 1,036 s on 32 vCPUs (Intel Xeon).", "PBEsol single points of a cluster lifted off its slab, with the search for lower states, in the DFT code, 2 runs (6 atoms): 73 to 109 s each on 8 vCPUs (AMD EPYC).", "r²SCAN+rVV10 points that relax a cluster, with the search for lower states, in the DFT code (102 atoms): 1,098 s on 32 vCPUs (Intel Xeon).", "RPBE points that relax a cluster, with the search for lower states, in the DFT code (102 atoms): 1,159 s on 32 vCPUs (Intel Xeon)."]}